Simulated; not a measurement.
{"property": "how strain changes a point defect's energies", "host": "silicon", "formula": "Si", "defect": "B on a site of Si paired with a vacancy of Si", "symbol": "B_Si–v_Si", "method": "Plane-wave PAW DFT, in a supercell of 256 sites with one k-point away from Γ, Gaussian smearing of 0.01 eV and no symmetry, at 0 K and without vibrations, dispersion or spin–orbit coupling. Each charge starts from its own lowest site, structure and spin, which a search of many sites, rebonded shapes and random moves had found in r²SCAN and HSE06, without strain and with an older build. Other low shapes or spins were tried again here, and any that came lower was taken. HSE06 relaxed the atoms to 0.005 eV/Å without strain, and to 0.01 at each strain of the series. DD-r²SCAN and r²SCAN each moved the atoms again, without strain. Each method has its own lattice and elastic constants, and its cutoff's middle is 390 eV in HSE06, 450 eV in DD-r²SCAN and 450 eV in r²SCAN. DD-r²SCAN is a dielectric-dependent global hybrid on r²SCAN, whose 8.5% of exact exchange is the inverse of r²SCAN's optical permittivity. G₀W₀ gives only the slope of the host's gap, on r²SCAN's orbitals and lattice and among 6×6×6 k-points, and warned that its gap or screening isn't converged. Each relaxed cell was searched for lower electronic states, with an open shell's net spin held. A strained one starts from the unstrained structure and magnetic order, so another form may come lower under strain. Dipoles come from the stress less the perfect supercell's, averaged over the defect's own symmetry. Charged formation energies have Kumagai and Oba's correction, with r²SCAN's static permittivity and its slope in the strain. Their dipoles take the band edge's own slope, in place of the program's estimated offset.", "known_error": "Against measurements, and as a share of their mean size, HSE06 missed the volumes of 12 dopants in Si, Ge, GaAs and diamond by 20% on average, the pressure shifts of 16 levels in Si, Ge, GaAs and InP by 19%, and the traceless dipoles of 6 defects in Si and diamond by 26%, with every clear sign right. Most of those levels' shifts are largely the band's own. No other host was checked, and so no oxide or nitride.", "definitions": "Strain and stress are positive in tension. The conventional cell's a lies along x and its b in the plane of x and y, and tensors are listed as xx, yy, zz, yz, xz and xy. The elastic dipole is minus the formation energy's slope in the strain, with the atoms' chemical potentials fixed. The relaxation volume is that energy's slope in the pressure, where 1 Å³ is 6.24 meV/GPa. It's the crystal's change of volume at a fixed number of sites. An atom's listed neighbours are only its nearest, and may leave out bonds that are over about a tenth longer. So these volumes and the series leave out the new site that a vacancy's atom may take elsewhere, which its formation volume and enthalpy would include. A charged defect's values depend on where its electrons go, and have the Fermi level tied to the valence band's top unless they name the conduction band. Where a strain splits either edge, dipoles and slopes take its mean, while the series takes the highest valence state and the lowest conduction one. Under biaxial strain the crystal is a film on the named plane with a free face, and under uniaxial stress a bar along the named direction with free sides, both by linear elasticity. Slopes are for the printed orientation under each equivalent plane or direction. The series takes at each sign the one that lowers the energy most, as if the defect could turn. Each charge is oriented and turned by itself, so the difference of two charges' printed slopes needn't be a level's.", "notes": ["At the charge -1: Another spin lay close in the search, so the spin is uncertain.", "At a biaxial strain of -2% in HSE06, the charge +1 may have changed its form, as an atom moved 0.42 Å.", "At a biaxial strain of -1% in HSE06, the charge +1 may have changed its form, as an atom moved 0.34 Å.", "At a uniaxial strain of -1% in HSE06, the charge +1 may have changed its form, as an atom moved 0.37 Å."], "host_crystal": {"space_group": "Fd-3m", "a_b_c_Å": {"HSE06": [5.439, 5.439, 5.439], "DD-r²SCAN": [5.438, 5.438, 5.438], "r²SCAN": [5.444, 5.444, 5.444]}, "volume_per_atom_Å3": {"HSE06": 20.11, "DD-r²SCAN": 20.1, "r²SCAN": 20.17}, "bulk_modulus_GPa": {"HSE06": 98, "DD-r²SCAN": 99, "r²SCAN": 97}, "elastic_constants_in_HSE06_GPa": {"C11": 169, "C12": 63, "C44": 81}, "band_gap_eV": {"HSE06": 1.14, "DD-r²SCAN": 1.13, "r²SCAN": 0.77}, "gap_under_pressure_meV_per_GPa": {"HSE06": -17.8, "DD-r²SCAN": -17.0, "r²SCAN": -17.7, "G₀W₀": -15.4}, "dipole_to_add_per_unit_charge_for_the_conduction_band_in_HSE06_eV": [-1.7, -1.7, -1.7, 0.0, 0.0, 0.0]}, "states": [{"charge": 1, "net_spin_μB": 0, "structure_in_HSE06": {"point_group_within_0.04_Å": "3m", "in_words": "One B has 3 Si at 2.03 Å, and lies 0.55 Å from a site of Si, which in the perfect crystal has 4 neighbours at a mean 2.35 Å. A site of Si, which in the perfect crystal has 4 neighbours at a mean 2.35 Å, is empty, with 3 Si at 2.28 to 2.31 Å and 1 B at 2.90 Å from its middle.", "nearest_atoms_Å": ["B 0.84 0.84 -0.84", "Si 1.79 -0.68 -1.79", "Si -0.68 1.79 -1.79", "Si 1.79 1.79 0.68", "Si 0.42 -2.19 2.18", "Si -2.19 -2.19 -0.42", "Si -2.20 0.43 2.20"]}, "Bader_charges_and_volumes_in_HSE06": "B -1.57 e and 22.4 Å³", "elastic_dipole_eV": {"HSE06": [-10.2, -10.2, -10.2, -4.7, -4.7, 4.7], "DD-r²SCAN": [-10.2, -10.2, -10.2, -4.5, -4.5, 4.5], "r²SCAN": [-10.2, -10.2, -10.2, -4.4, -4.4, 4.4]}, "relaxation_volume_Å3": {"HSE06": -16.7, "DD-r²SCAN": -16.6, "r²SCAN": -16.8}, "relaxation_volume_with_the_Fermi_level_at_the_conduction_band_Å3": {"HSE06": -19.6, "DD-r²SCAN": -19.3, "r²SCAN": -19.7}, "slopes_of_the_formation_energy": {"meV_per_%_of_biaxial_strain": {"(0 0 1), (0 1 0), (1 0 0)": {"HSE06": 129, "DD-r²SCAN": 130, "r²SCAN": 129}}, "meV_per_%_of_strain_under_uniaxial_stress": {"[1 1 0], [1 0 -1], [0 1 -1]": {"HSE06": 11, "DD-r²SCAN": 13, "r²SCAN": 14}, "[1 -1 0], [0 1 1], [1 0 1]": {"HSE06": 110, "DD-r²SCAN": 109, "r²SCAN": 107}}}}, {"charge": 0, "net_spin_μB": 1, "structure_in_HSE06": {"point_group_within_0.04_Å": "m", "in_words": "One B has 3 Si at 2.03 to 2.04 Å, and lies 0.56 Å from a site of Si, which in the perfect crystal has 4 neighbours at a mean 2.35 Å. A site of Si, which in the perfect crystal has 4 neighbours at a mean 2.35 Å, is empty, with 2 Si at 2.02 Å, 1 Si at 2.40 Å and 1 B at 2.91 Å from its middle. The host's other largest moves are Si by 0.43 Å and Si by 0.43 Å. The largest moments, in μB, are 0.46 on Si.", "nearest_atoms_Å": ["B 0.84 -0.84 -0.84", "Si -1.90 2.20 -0.21", "Si 0.21 2.20 1.90", "Si 1.78 -1.80 0.69", "Si -0.69 -1.80 -1.78", "Si 1.78 0.69 -1.78", "Si -2.23 -0.53 2.23"]}, "Bader_charges_and_volumes_in_HSE06": "B -1.57 e and 22.0 Å³", "elastic_dipole_eV": {"HSE06": [-16.5, -8.6, -16.5, 1.7, -9.8, -1.7], "DD-r²SCAN": [-15.8, -8.4, -15.8, 1.5, -9.2, -1.5], "r²SCAN": [-15.2, -8.4, -15.2, 1.5, -8.6, -1.5]}, "relaxation_volume_Å3": {"HSE06": -22.7, "DD-r²SCAN": -21.6, "r²SCAN": -21.5}, "slopes_of_the_formation_energy": {"meV_per_%_of_biaxial_strain": {"(0 0 1), (1 0 0)": {"HSE06": 128, "DD-r²SCAN": 126, "r²SCAN": 125}, "(0 1 0)": {"HSE06": 266, "DD-r²SCAN": 254, "r²SCAN": 243}}, "meV_per_%_of_strain_under_uniaxial_stress": {"[1 1 0], [0 1 -1]": {"HSE06": 78, "DD-r²SCAN": 75, "r²SCAN": 74}, "[1 -1 0], [0 1 1]": {"HSE06": 42, "DD-r²SCAN": 43, "r²SCAN": 43}, "[1 0 -1]": {"HSE06": 21, "DD-r²SCAN": 21, "r²SCAN": 22}, "[1 0 1]": {"HSE06": 229, "DD-r²SCAN": 217, "r²SCAN": 206}}}}, {"charge": -1, "net_spin_μB": 2, "structure_in_HSE06": {"point_group_within_0.04_Å": "3m", "in_words": "One B has 3 Si at 2.04 Å, and lies 0.53 Å from a site of Si, which in the perfect crystal has 4 neighbours at a mean 2.35 Å. A site of Si, which in the perfect crystal has 4 neighbours at a mean 2.35 Å, is empty, with 3 Si at 2.14 to 2.15 Å and 1 B at 2.88 Å from its middle. The largest moments, in μB, are 0.35 on Si, 0.35 on Si and 0.35 on Si.", "nearest_atoms_Å": ["B 0.83 -0.83 -0.83", "Si 1.78 0.69 -1.78", "Si 1.78 -1.78 0.69", "Si -0.69 -1.78 -1.78", "Si -2.09 -0.38 2.09", "Si -2.09 2.09 -0.38", "Si 0.38 2.08 2.08"]}, "Bader_charges_and_volumes_in_HSE06": "B -1.56 e and 21.8 Å³", "elastic_dipole_eV": {"HSE06": [-12.8, -12.8, -12.8, 2.3, -2.3, -2.3], "DD-r²SCAN": [-12.7, -12.7, -12.7, 2.2, -2.2, -2.2], "r²SCAN": [-12.6, -12.6, -12.6, 2.1, -2.1, -2.1]}, "relaxation_volume_Å3": {"HSE06": -21.0, "DD-r²SCAN": -20.5, "r²SCAN": -20.9}, "relaxation_volume_with_the_Fermi_level_at_the_conduction_band_Å3": {"HSE06": -18.1, "DD-r²SCAN": -17.8, "r²SCAN": -18.0}, "slopes_of_the_formation_energy": {"meV_per_%_of_biaxial_strain": {"(0 0 1), (0 1 0), (1 0 0)": {"HSE06": 161, "DD-r²SCAN": 160, "r²SCAN": 160}}, "meV_per_%_of_strain_under_uniaxial_stress": {"[1 1 0], [1 0 1], [0 1 -1]": {"HSE06": 100, "DD-r²SCAN": 98, "r²SCAN": 97}, "[1 -1 0], [1 0 -1], [0 1 1]": {"HSE06": 51, "DD-r²SCAN": 52, "r²SCAN": 53}}}}], "levels": [{"transition": "(+1/0)", "above_the_valence_band_eV": {"HSE06": 0.24, "DD-r²SCAN": 0.21, "r²SCAN": 0.1}, "growth_of_its_distance_from_the_valence_band_meV_per_GPa": {"HSE06": -37, "DD-r²SCAN": -31, "r²SCAN": -29}, "growth_of_its_distance_from_the_conduction_band_meV_per_GPa": {"HSE06": 19, "DD-r²SCAN": 14, "r²SCAN": 11}}, {"transition": "(0/-1)", "above_the_valence_band_eV": {"HSE06": 0.76, "DD-r²SCAN": 0.69, "r²SCAN": 0.52}, "growth_of_its_distance_from_the_valence_band_meV_per_GPa": {"HSE06": 11, "DD-r²SCAN": 6, "r²SCAN": 4}, "growth_of_its_distance_from_the_conduction_band_meV_per_GPa": {"HSE06": -28, "DD-r²SCAN": -23, "r²SCAN": -21}}], "agreement_of_the_methods": "Each of the defect's volumes and slopes has 3 methods. Of the 21 that aren't close to zero, they agree on every sign, and their range is a median 3% of the largest size. They agree on the order of the charges' volumes.", "series_in_HSE06": {"hydrostatic_pressure": {"volume_change_%": [-1.5, 0.0, 1.5], "pressure_GPa": [1.52, 0.0, -1.42], "band_gap_eV": [1.109, 1.136, 1.162], "charge_+1": {"change_in_formation_energy_meV": [-170, 0, 138], "the_same_at_the_conduction_band_meV": [-197, 0, 164], "mean_distance_from_B_to_its_3_nearest_Si_Å": [2.024, 2.034, 2.044], "mean_distance_from_an_empty_site_of_Si_to_its_neighbours_Å": [2.382, 2.445, 2.505]}, "charge_0": {"change_in_formation_energy_meV": [-224, 0, 192], "mean_distance_from_B_to_its_3_nearest_Si_Å": [2.023, 2.034, 2.044], "mean_distance_from_an_empty_site_of_Si_to_its_neighbours_Å": [2.29, 2.336, 2.385]}, "charge_-1": {"change_in_formation_energy_meV": [-208, 0, 178], "mean_distance_from_B_to_its_3_nearest_Si_Å": [2.025, 2.036, 2.046], "mean_distance_from_an_empty_site_of_Si_to_its_neighbours_Å": [2.28, 2.329, 2.376]}, "(+1/0)_above_the_valence_band_eV": [0.186, 0.239, 0.294], "(0/-1)_above_the_valence_band_eV": [0.777, 0.762, 0.747]}, "biaxial_strain_on_(0 0 1)_unless_another_is_named": {"strain_%": [-2.0, -1.0, 0.0, 1.0, 2.0], "stress_GPa": [-3.92, -1.9, 0.0, 1.8, 3.49], "volume_change_per_unit_strain": 1.26, "band_gap_eV": [0.89, 1.015, 1.136, 0.965, 0.799], "rise_of_the_valence_top_beyond_its_mean_slope_meV": [97, 46, 0, 86, 169], "what_spin–orbit_coupling_would_add_to_that_rise_meV": [0, 0, 0, -14, -16], "charge_+1": {"change_in_formation_energy_meV": [-380, -145, 0, 189, 333], "the_same_at_the_conduction_band_meV": [-626, -266, 0, 18, -4], "mean_distance_from_B_to_its_3_nearest_Si_Å": [2.016, 2.024, 2.034, 2.043, 2.051], "mean_distance_from_an_empty_site_of_Si_to_its_neighbours_Å": [2.357, 2.389, 2.445, 2.495, 2.543]}, "charge_0": {"plane": ["(0 1 0)", "(0 1 0)", null, "(0 0 1)", "(0 0 1)"], "change_in_formation_energy_meV": [-640, -294, 0, 110, 187], "mean_distance_from_B_to_its_3_nearest_Si_Å": [2.016, 2.025, 2.034, 2.042, 2.051], "mean_distance_from_an_empty_site_of_Si_to_its_neighbours_Å": [2.273, 2.301, 2.336, 2.375, 2.414]}, "charge_-1": {"change_in_formation_energy_meV": [-513, -230, 0, 55, 73], "mean_distance_from_B_to_its_3_nearest_Si_Å": [2.018, 2.027, 2.036, 2.044, 2.053], "mean_distance_from_an_empty_site_of_Si_to_its_neighbours_Å": [2.247, 2.288, 2.329, 2.369, 2.408]}, "(+1/0)_above_the_valence_band_eV": [-0.021, 0.091, 0.239, 0.16, 0.093], "notes": ["At -2%, (+1/0) lies in the valence band, so the charge +1 isn't stable in the gap there, though the supercell holds it."], "(0/-1)_above_the_valence_band_eV": [0.889, 0.826, 0.762, 0.707, 0.648]}, "uniaxial_stress_along_[1 1 0]_unless_another_is_named": {"strain_%": [-1.0, 0.0, 1.0], "stress_GPa": [-1.76, 0.0, 1.7], "volume_change_per_unit_strain": 0.59, "band_gap_eV": [1.027, 1.136, 1.048], "rise_of_the_valence_top_beyond_its_mean_slope_meV": [74, 0, 40], "what_spin–orbit_coupling_would_add_to_that_rise_meV": [-13, 0, -5], "charge_+1": {"direction": ["[1 -1 0]", null, "[1 1 0]"], "change_in_formation_energy_meV": [-83, 0, 42], "the_same_at_the_conduction_band_meV": [-192, 0, -46], "mean_distance_from_B_to_its_3_nearest_Si_Å": [2.027, 2.034, 2.036], "mean_distance_from_an_empty_site_of_Si_to_its_neighbours_Å": [2.412, 2.445, 2.464]}, "charge_0": {"direction": ["[1 0 1]", null, "[1 0 -1]"], "change_in_formation_energy_meV": [-240, 0, 11], "mean_distance_from_B_to_its_3_nearest_Si_Å": [2.027, 2.034, 2.036], "mean_distance_from_an_empty_site_of_Si_to_its_neighbours_Å": [2.32, 2.336, 2.354]}, "charge_-1": {"direction": ["[1 1 0]", null, "[1 -1 0]"], "change_in_formation_energy_meV": [-183, 0, 1], "mean_distance_from_B_to_its_3_nearest_Si_Å": [2.03, 2.036, 2.038], "mean_distance_from_an_empty_site_of_Si_to_its_neighbours_Å": [2.31, 2.329, 2.347]}, "(+1/0)_above_the_valence_band_eV": [0.082, 0.239, 0.208], "(0/-1)_above_the_valence_band_eV": [0.819, 0.762, 0.752]}}, "run_times": ["r²SCAN relaxation and search for lower states of the perfect supercell, in the DFT code (256 atoms): 158 s on 16 vCPUs (AMD EPYC).", "r²SCAN relaxation, in the DFT code, 8 runs (255 atoms): 101 to 1,154 s each on 8 vCPUs (AMD EPYC, Intel Xeon).", "HSE06 relaxation and search for lower states of the perfect supercell, in the DFT code (256 atoms): 30 s on one H200.", "HSE06 relaxation and search for lower states, in the DFT code, 3 runs (255 atoms): 34 to 36 s each on one H200.", "HSE06 relaxations and searches for lower states under strain of the perfect supercell, in the DFT code, 3 runs (256 atoms): 59 to 105 s each on one H100.", "HSE06 relaxations and searches for lower states under strain of the perfect supercell, in the DFT code, 4 runs (256 atoms): 56 to 65 s each on one H200.", "HSE06 relaxations and searches for lower states under strain, in the DFT code, 2 runs (255 atoms): 227 to 234 s each on one H200.", "HSE06 relaxations and searches for lower states under strain, in the DFT code (255 atoms): 244 s on one H100.", "HSE06 relaxation, in the DFT code, 2 runs (255 atoms): 13 to 16 s each on one H200.", "DD-r²SCAN relaxation and search for lower states of the perfect supercell, in the DFT code (256 atoms): 47 s on one H200.", "DD-r²SCAN relaxation and search for lower states, in the DFT code, 3 runs (255 atoms): 44 to 53 s each on one H200.", "r²SCAN relaxation and search for lower states, in the DFT code, 3 runs (255 atoms): 179 to 550 s each on 16 vCPUs (AMD EPYC, Intel Xeon)."]}